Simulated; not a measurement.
{"formula": "FrPdF3", "space_group": "Pm-3m", "property": "effective masses", "method": {"name": "r²SCAN without spin–orbit coupling or phonons, as the bare bands' conductivity masses, averaged over each edge's carriers at 300 K", "program": "The DFT code and BoltzTraP2 26.3.1", "known_error": "We have no test on magnets, whose masses depend strongly on the functional."}, "notes": ["The distance to the next band is the least at one k-point, among the states within 0.1 eV of the edge.", "Spin–orbit coupling on its heavy atoms can change the masses markedly.", "The moments are held in their order, which a real crystal may have lost at 300 K. Another order, even of nearly the same energy, can halve or double a heavy mass.", "The remaining notes are on the crystal's structure and ground state.", "Rough estimates, from structures that learned potentials relaxed, put some other structures of this formula higher, and DFT didn't calculate them.", "Nearly all the compounds of Fr from which the hull is built are copies of like elements' compounds, so a missing competing phase is likelier than usual.", "r²SCAN can choose the wrong magnetic order, or give one to a crystal that really has none."], "caution": "Some of these results are doubtful; see the notes after them.", "structure": {"cell": {"a": 4.411}, "sites": [["Fr", "1a", 0, 0, 0], ["Pd", "1b", 0.5, 0.5, 0.5], ["F", "3c", 0, 0.5, 0.5]], "relaxed_in": "r²SCAN", "starting_structure": "a guess, made by putting other elements into another crystal's structure, with its cell estimated from like compounds, by learned potentials and a fit to DFT's volumes"}, "values": {"electron_mass_mₑ": 1.9, "electron_density_of_states_mass_mₑ": 4.4, "effective_density_of_conduction_states_at_300_K_per_cm3": 2.3e+20, "distance_to_the_next_conduction_band_of_its_spin_eV": 0.59, "hole_mass_mₑ": 1.1, "hole_density_of_states_mass_mₑ": 10, "effective_density_of_valence_states_at_300_K_per_cm3": 8.2e+20, "distance_to_the_next_valence_band_of_its_spin_eV": 0.0}, "ground_state": {"method": "r²SCAN", "program": "dft", "energy_above_hull_meV_per_atom": 1, "magnetic_order": "antiferromagnetic"}, "notes_on_the_results": {"notes": ["Two bands of one spin meet at the valence top, to within 5 meV.", "The gap of these bands, 1.92 eV, is well under HSE06's, 3.64, so their edges may be other states than the real ones, or have other shapes.", "The magnetic cell is twice as large as the crystal's primitive cell. That folds the bands, so the next band can be the same one, brought from another wavevector.", "The remaining notes are on the crystal's structure and ground state.", "Without a U, the gap in r²SCAN of a compound with moments on an open d shell can be several times too narrow."]}, "run_times": {"this_property": ["r²SCAN single point with band energies, 2 runs (10 atoms, 6×6×6 k-mesh, spin-polarised): 19 s (bands at 1 k-point) and 27 s (bands at 20 k-points) on 4 vCPUs (Intel Xeon).", "r²SCAN single point with band energies, 5 runs (10 atoms, 6×6×6 k-mesh, spin-polarised): from 17 s (bands at 124 k-points) to 43 s (bands at 320 k-points) on 16 vCPUs (Intel Xeon), summing to 2.4 min.", "BoltzTraP2, band interpolation and Boltzmann transport (10 atoms, 14 bands, 523 irreducible k-points): 20 s on 4 vCPUs (Intel Xeon).", "Together these used 43 vCPU-minutes."]}}